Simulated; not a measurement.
{"property": "segregation of a dopant, solute or vacancy to a planar fault", "host": "Ta", "host_structure": "bcc", "fault": "coherent twin boundary on (1 1 2)", "guest": "Pb on a site of Ta", "series": ["Guests on sites of Ta at the coherent twin boundary on (1 1 2) in bcc Ta"], "definition": "A segregation energy is that of the cell with the guest at a site, less that with it at the reference, 8.8 Å from the fault's middle. A negative one means that the fault binds the guest. The crystal is mirrored across the boundary. As the clean fault relaxed, its two sides moved 0.5 Å sideways from the ideal structure's.", "method": "r²SCAN, with plane waves and PAW, in a fixed periodic cell of 156 sites, in which the faults lie 18 Å apart and the guest 9.3 Å from its images. The learned potential PET-MAD, which knows no charge, relaxed 15 starts, with the guest or its neighbours pushed off each site. r²SCAN relaxed every atom, from each ideal site, keeping each start's symmetry, with each grain's centre held sideways. The plane waves faded out smoothly about a cutoff of 330 eV, with Gaussian smearing of 0.2 eV, and energies are taken to zero width. It was relaxed on 4×4×1 k-points, and its energy is on 7×6×2 (generalised). The DFT code's search for lower electronic states ran on each final structure, on the coarser mesh, and included magnetic ones. PBEsol and RPBE repeated the main sites as single points on r²SCAN's structures, at 300 and 300 eV. The structures were scaled by 0.993 for PBEsol and 1.010 for RPBE, which brings the pure host to that functional's own volume. There is no spin–orbit coupling, and no vibration or temperature. Neighbours are listed out to 3.49 Å, or to 1.22 times the nearest one's distance if that is more.", "known_errors": "These segregation energies haven't been checked against measurements. Wider or longer cells, or denser k-meshes, moved the energies of ten substitutional solutes in nonmagnetic elemental metals by 0.005 eV (5%) on average, and at most by 0.02. Larger cells weren't tried in compounds. A search with three times the starts and no symmetry changed one of 13 cases drawn at random, none of them an interstitial, by over 0.01 eV. That was Ni in TiN, by 0.06, which can leave its site in several directions. A metal's expansion is an estimate, corrected by the finer mesh's stress and a guessed stiffness, and can differ by 0.05 Å from its relaxed structure's.", "doubts": ["Some of these results are doubtful; see the notes after them."], "segregation_energy_on_the_site_nearest_the_fault's_middle_eV": {"r2SCAN": -0.006, "PBEsol": -0.057, "RPBE": -0.036}, "agreement": "A method is within 0.01 of zero, so the sign is unsure. They span 0.051, or 155% of their mean size.", "sites": [{"height_ang": -0.67, "segregation_energy_eV": {"r2SCAN": -0.006, "PBEsol": -0.057, "RPBE": -0.036}, "r2SCAN": {"without_the_guest": {"neighbours_ang": "1 Ta at 2.810, 2 Ta at 2.856, 2 Ta at 2.862, 1 Ta at 2.909, 4 Ta at 3.054, 1 Ta at 3.258, 2 Ta at 3.385", "bader_charge_e": 0.02}, "neighbours_ang": "4 Ta at 2.932, 2 Ta at 2.972, 2 Ta at 3.086, 2 Ta at 3.132, 1 Ta at 3.240, 2 Ta at 3.363", "move_off_the_site_ang": 0.07, "bader_charge_e": -0.89, "segregation_on_the_coarser_mesh_eV": 0.004}}, {"height_ang": -2.08, "segregation_energy_eV": {"r2SCAN": 0.133, "PBEsol": 0.103, "RPBE": 0.092}, "r2SCAN": {"without_the_guest": {"neighbours_ang": "1 Ta at 2.810, 1 Ta at 2.824, 2 Ta at 2.843, 2 Ta at 2.856, 2 Ta at 2.862, 1 Ta at 3.281, 2 Ta at 3.289, 2 Ta at 3.385", "bader_charge_e": -0.04}, "neighbours_ang": "2 Ta at 2.926, 1 Ta at 2.934, 3 Ta at 2.944, 2 Ta at 2.967, 1 Ta at 3.235, 2 Ta at 3.289, 2 Ta at 3.416", "move_off_the_site_ang": 0.08, "bader_charge_e": -0.91, "segregation_on_the_coarser_mesh_eV": 0.152}}, {"height_ang": -3.38, "segregation_energy_eV": {"r2SCAN": 0.154}, "r2SCAN": {"without_the_guest": {"neighbours_ang": "2 Ta at 2.843, 3 Ta at 2.862, 2 Ta at 2.868, 1 Ta at 2.909, 1 Ta at 3.258, 2 Ta at 3.289, 2 Ta at 3.301, 1 Ta at 3.318", "bader_charge_e": 0.02}, "neighbours_ang": "3 Ta at 2.950, 3 Ta at 2.969, 1 Ta at 2.988, 1 Ta at 3.028, 2 Ta at 3.274, 1 Ta at 3.289, 2 Ta at 3.325, 1 Ta at 3.334", "move_off_the_site_ang": 0.02, "bader_charge_e": -0.89, "segregation_on_the_coarser_mesh_eV": 0.165}}, {"height_ang": -7.44, "segregation_energy_eV": {"r2SCAN": -0.027}, "r2SCAN": {"without_the_guest": {"neighbours_ang": "7 Ta at 2.862, 1 Ta at 2.866, 3 Ta at 3.302, 3 Ta at 3.309", "bader_charge_e": 0.0}, "neighbours_ang": "2 Ta at 2.966, 4 Ta at 2.972, 2 Ta at 2.981, 4 Ta at 3.317, 1 Ta at 3.322, 1 Ta at 3.332", "move_off_the_site_ang": 0.01, "bader_charge_e": -0.9, "segregation_on_the_coarser_mesh_eV": -0.021}}, {"height_ang": -8.79, "role": "the reference", "stands_at_eV": 0.0, "r2SCAN": {"without_the_guest": {"neighbours_ang": "8 Ta at 2.862, 6 Ta at 3.307", "bader_charge_e": 0.0}, "neighbours_ang": "6 Ta at 2.970, 2 Ta at 2.977, 6 Ta at 3.320", "move_off_the_site_ang": 0.0, "bader_charge_e": -0.9}}], "relaxation_volume_at_the_reference_from_the_cell's_pressure_r2SCAN_ang3": 5.1, "clean_fault_r2SCAN": {"energy_mJ_per_m2": 255, "expansion_along_the_normal_ang": 0.04, "volume_for_each_site_ang3": 18.09}, "perfect_crystal_r2SCAN": {"space_group": "Im-3m (229)", "unstrained_cell_to_which_the_indices_refer": {"a_ang": 3.305, "b_ang": 3.305, "c_ang": 3.305, "alpha": 90.0, "beta": 90.0, "gamma": 90.0}, "bulk_modulus_at_fixed_shape_and_sites_GPa": 200}, "structures_r2SCAN": {"about": "The atoms are those nearest the guest, in Å from it, with z along the fault's normal.", "cell_ang": [[0.0, -9.348, 0.0], [8.587, 4.674, 0.0], [0.0, 0.0, 35.15]], "at_a_height_of_-0.67_ang": ["Pb 0.000 0.000 0.000", "Ta -0.520 0.000 2.882", "Ta -2.932 0.000 0.057", "Ta 0.910 -2.414 -1.395", "Ta 0.910 2.414 -1.395", "Ta -1.056 0.000 -2.776", "Ta 2.971 0.000 0.117", "Ta -1.412 2.340 1.433", "Ta -1.412 -2.340 1.433", "Ta 1.511 -2.343 1.428", "Ta 1.511 2.343 1.428", "Ta 1.855 0.000 -2.656", "Ta -1.989 2.351 -1.351", "Ta -1.989 -2.351 -1.351", "Ta 2.375 0.000 2.878", "Ta -3.383 0.000 2.827", "Ta 3.741 -2.340 -1.319", "Ta 3.741 2.340 -1.319", "Ta -0.057 -2.348 -4.028", "Ta -0.057 2.348 -4.028", "Ta 0.021 4.674 0.064", "Ta -3.873 0.000 -2.656", "Ta 0.423 -2.332 4.134", "Ta 0.423 2.332 4.134", "Ta -4.247 2.332 1.432", "Ta -4.247 -2.332 1.432"], "at_the_reference": ["Pb 0.000 0.000 0.000", "Ta 2.969 0.000 -0.002", "Ta -2.969 0.000 0.002", "Ta 0.993 -2.420 -1.407", "Ta -0.993 2.420 1.407", "Ta 0.993 2.420 -1.407", "Ta -0.993 -2.420 1.407", "Ta 0.985 0.000 2.809", "Ta -0.985 0.000 -2.809", "Ta 1.919 -2.343 1.360", "Ta -1.919 2.343 -1.360", "Ta 1.919 2.343 1.360", "Ta -1.919 -2.343 -1.360", "Ta 1.915 0.000 -2.713", "Ta -1.915 0.000 2.713", "Ta 0.000 -4.674 0.000", "Ta 3.813 0.000 2.708", "Ta -3.813 0.000 -2.708", "Ta -3.826 2.341 1.348", "Ta 3.826 -2.341 -1.348", "Ta -3.826 -2.341 1.348", "Ta 3.826 2.341 -1.348", "Ta 0.007 -2.343 4.064", "Ta -0.007 -2.343 -4.064", "Ta 0.007 2.343 4.064", "Ta -0.007 2.343 -4.064"]}, "notes_on_the_results": {"doubts": ["The two farthest sites differ by 0.027 eV, or 18% of the largest energy near the fault, so the reference is that uncertain."]}, "run_times": ["r²SCAN relaxation of the perfect crystal, in the DFT code (1 atoms): 18 s on 8 vCPUs (AMD EPYC).", "a search of a boundary's structures on the learned potential PET-MAD (26 atoms): 58 s on 16 vCPUs (AMD EPYC).", "r²SCAN relaxation of a fault, with single points of it and of the perfect crystal, in the DFT code, in which at least one calculation stopped for want of memory (26 atoms): 2,275 s on 16 vCPUs (AMD EPYC).", "a search of a guest's sites and forms on the learned potential PET-MAD (156 atoms): 50 s on 16 vCPUs (AMD EPYC).", "r²SCAN runs of the wide cell without a guest, in the DFT code, 2 runs (156 atoms): 689 to 1,662 s each on 16 vCPUs (AMD EPYC, Intel Xeon).", "r²SCAN relaxation and single point of a guest at one site, in the DFT code, 5 runs (156 atoms): 3,556 to 6,255 s each on 32 vCPUs (AMD EPYC, AMD EPYC 9755, Intel Xeon).", "PBEsol search for the perfect crystal's volume, in the DFT code (1 atoms): 7 s on 8 vCPUs (AMD EPYC).", "PBEsol single points on r²SCAN's structures, in the DFT code, 3 runs (156 atoms): 48 to 60 s each on one H100.", "RPBE search for the perfect crystal's volume, in the DFT code (1 atoms): 6 s on 8 vCPUs (AMD EPYC).", "RPBE single points on r²SCAN's structures, in the DFT code, 3 runs (156 atoms): 52 to 62 s each on one H100."]}